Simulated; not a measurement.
{"material": "P4/nmm HfSiS(001) on P-4m2 InGaSb₂(100) [zincblende (110)]", "family": "metals on semiconductors and insulators", "design": {"substrate": "InGaSb2", "film": "HfSiS", "fit": 1}, "method": "One abrupt interface between two stoichiometric slabs in vacuum, at 0 K, with the film strained to the substrate. Indices are on the axes of each space group's standard setting. Each crystal was relaxed beforehand in r²SCAN+rVV10 in VASP. The learned potential PET-MAD ranked its faces and endings, and with D3 chose the arrangement, and but for magnetic metals and some other magnets set the film's thinning and inner displacements and each slab's far face, which DFT holds as they are. r²SCAN+rVV10 in our DFT code (PAW, 480 eV, dipole correction) relaxed up to 6 Å on each side of the interface, and the same atoms of each slab alone, for up to three pairs of endings. The values are those of the pair with the highest work of separation less the cost of its two cuts, which is the potential's less what the bare slabs gain in DFT. Band edges are those of the unstrained bulk crystals in HSE06, plus any spin–orbit shift from r²SCAN in VASP, lined up by the atoms' potentials in each slab's middle, and followed to the interface along any field there.", "check_against_measurements": {"summary": "The barriers were compared with published measurements on 249 pairs, whatever face was measured and with a pair's two barriers related by its measured gap, and were 0.45 eV off for electrons and 0.53 for holes (root mean square), with the largest misses on wide gaps. Their differences between two substrates under one metal beat predicting none, though for electrons only narrowly without the gaps of over 5 eV, but those between two metals on one substrate didn't: they were 0.44 eV off against 0.38, though 70% of those measured at 0.2 eV or more had the right sign. The works were compared with those of 62 pairs, mostly from liquid drops on ceramics or glass and then raised by 28% (the median by which the solid metals' calculated surface energies exceed their liquids' measured surface tensions), and were 0.76 J/m² too high on average, most of all on nitrides, SiC and diamond, and their differences were worse than predicting none (1.04 against 0.54 J/m²). The dipole is unchecked. Where two metals' barriers were calculated to differ by 0.65 eV or more, the measured difference was typically a third of that, so a ranking of metals is the calculation's, and may not hold in real contacts. The 25 electron barriers that were calculated at 0.6 eV or less, with 1.5 eV or more for holes, were 0.5 eV too low on average. About a fifth of the library was added after this comparison: most of its magnets, ordered alloys and semimetals, every crystal of over 24 atoms, and those with Pr, Nd or a noble gas. Eleven electron barriers with those metals, seven of them Cr's, were then 0.77 eV off, or 0.43 without Cr on BN, which was 2.2 eV too low. Three more were stopped unfinished.", "properties": {"electron barrier": {"bar": "missed, with an error in a change of substrate of 0.63 eV, against a bar of 0.40 and 1.31 for predicting no change", "least_change_taken_as_resolved": "0.65 eV"}, "hole barrier": {"bar": "missed, with an error in a change of substrate of 0.80 eV, against a bar of 0.40 and 1.71 for predicting no change", "least_change_taken_as_resolved": "0.8 eV"}}, "failed": {"a barrier's change between two metals on one substrate": "an error of 0.44 eV, against a bar of 0.40 and 0.38 for predicting no change", "work of separation": "an error in a change of 1.04 J/m², against a bar of 0.45 and 0.54 for predicting no change"}}, "known_limit": "Against measurements of liquid metals on crystals with a gap, this method's works of separation did worse than predicting no change. They are those of ideal, clean faces, and can be many times the measured ones, above all on diamond, SiC and nitrides.", "warnings": ["Under this face, InGaSb₂'s ordered cell has planes with unlike shares of In and Ga, where a random alloy's are alike. So its bare levels and the values belong to this ordering and ending, and needn't be the alloy's.", "InGaSb₂ is a small ordered cell, which stands for a crystal whose mixed atoms are usually disordered. Its gap and band edges may differ from a random one's by a few tenths of an eV.", "Nothing tests how far the two crystals would react in time, or whether this interface could be grown. Other faces, endings or oxygen contents can give very different values."], "caution": "Some of these results are doubtful; see the notes after them.", "substrate": {"formula": "InGaSb2", "space_group": "P-4m2", "lattice_lengths_A": [4.445, 4.445, 6.388], "face": "(100)", "cells_in_the_ending": 1, "outer_planes_before_relaxing": "InSb, GaSb at 2.2 Å", "on_the_relaxed_bare_face": "each element's outermost atom lies at a depth of 0.0 Å for Sb, 0.7 Å for In and 2.4 Å for Ga", "hse06_gap_eV": 0.11, "r2scan_rvv10_gap_without_spin_orbit_coupling_eV": 0.06, "spin_orbit_coupling_included": true, "bare_ionisation_energy_eV": 4.44, "bare_electron_affinity_eV": 4.32}, "film": {"formula": "HfSiS", "space_group": "P4/nmm", "lattice_lengths_A": [3.515, 3.515, 7.999], "face": "(001)", "cells_in_the_ending": 1, "outer_planes_before_relaxing": "S, Hf at 0.9 Å", "on_the_relaxed_bare_face": "each element's outermost atom lies at a depth of 0.0 Å for S, 1.0 Å for Hf and 3.1 Å for Si", "note": "The lattice lengths are the unstrained crystal's, and the bare levels the strained film's.", "bare_work_function_eV": 4.76}, "fit": "9 cells of HfSiS(001) on 4 of InGaSb₂(100), with [130] along [021], in 113.6 Å² and 188 atoms; the film is strained by +3.9% and −1.7% in the plane and −0.5% along its normal", "values": {"electron_barrier_eV": 0.14, "hole_barrier_eV": -0.03, "work_of_separation_J_per_m2": 0.29, "shortest_distance_across_A": 3.41, "interface_dipole_eV": 0.3}, "standard_errors": {"work_of_separation_J_per_m2": 0.01, "electron_barrier_eV": 0.22, "hole_barrier_eV": 0.22, "interface_dipole_eV": 0.2, "shortest_distance_across_A": 0.01}, "definitions": {"electron_barrier_eV": "The substrate's conduction edge less the Fermi level.", "hole_barrier_eV": "The Fermi level less the substrate's valence edge.", "work_of_separation_J_per_m2": "The energy to part the interface into two relaxed slabs, with the film still strained.", "shortest_distance_across_A": "The shortest distance between an atom of the substrate and one of the film.", "interface_dipole_eV": "How far joining raises the film's levels against the substrate's, from where a common vacuum level puts them.", "standard_errors": "Rough allowances for tied endings, a field in a slab, charge in r²SCAN's bands or a semimetal's gap on the k-mesh. They aren't statistical, and leave out the method's own error."}, "search": ["the learned potential PET-MAD, with D3's dispersion, relaxed 32 placings of 2 pairs of endings, and has a work of separation of 0.25 J/m² for this one", "InGaSb₂ ends, before relaxing and in one cell of its face, in InSb, GaSb at 2.2 Å", "HfSiS ends, before relaxing and in one cell of its face, in S, Hf at 0.9 Å", "InGaSb₂'s indices are on its ordered cell's axes, and its (100) is the (110) face of its parent zincblende"], "other_endings": ["in the same DFT with InGaSb₂ ending in GaSb, InSb at 2.2 Å, which ranks 0.02 J/m² behind: electron barrier −0.02 eV, hole barrier 0.14 eV, dipole +0.31 eV and work of separation 0.27 J/m², with a bare ionisation energy of 4.58 eV for InGaSb₂ and S–Sb nearest across (its joined cell's furthest atom, of Ga, moved 0.77 Å; less sure, for charge in r²SCAN's own bands and a negative barrier)", "another pair of endings ties with the first, in this ranking or in the potential's alone, so its values could have come first"], "bonding": "shortest distance across 3.41 Å (S–Sb, the film's atom first); contacts within 1.17 times their covalent radii and 0.7 Å of both atoms' shortest: none", "structure": {"cell_A": [[8.889, 6.388, 0.0], [-8.889, 6.388, 0.0], [0.0, 0.0, 50.4]], "symbols": "Ga Sb In Sb Ga Sb In Sb Ga Sb In Sb Ga Sb In Sb Ga Sb In Sb Ga Sb In Sb Ga Sb In Sb Ga Sb In Sb Ga Sb In Sb Ga Sb In Sb Ga Sb In Sb Ga Sb In Sb Ga Sb In Sb Ga Sb In Sb Ga Sb In Sb Ga Sb In Sb Ga Sb In Sb Ga Sb In Sb Ga Sb In Sb Ga Sb In Sb S Hf Si Si Hf S S Hf Si Si Hf S S Hf Si Si Hf S S Hf Si Si Hf S S Hf Si Si Hf S S Hf Si Si Hf S S Hf Si Si Hf S S Hf Si Si Hf S S Hf Si Si Hf S S Hf Si Si Hf S S Hf Si Si Hf S S Hf Si Si Hf S S Hf Si Si Hf S S Hf Si Si Hf S S Hf Si Si Hf S S Hf Si Si Hf S S Hf Si Si Hf S S Hf Si Si Hf S", "substrate_atoms": 80, "positions_from_the_learned_potential_A": [[-2.23, 9.15, 7.4], [-4.45, 7.95, 6.54], [-4.44, 6.47, 8.97], [-2.22, 11.12, 9.13], [-2.22, 9.58, 11.3], [-4.44, 8.1, 11.3], [-4.44, 6.39, 13.52], [-2.22, 11.07, 13.52], [-2.22, 9.58, 15.74], [-4.44, 8.1, 15.74], [-4.44, 6.39, 17.97], [-2.22, 11.07, 17.97], [-2.22, 9.58, 20.19], [-4.44, 8.1, 20.19], [-4.44, 6.37, 22.39], [-2.23, 11.09, 22.39], [-2.23, 9.64, 24.63], [-4.45, 8.16, 24.56], [-4.46, 6.04, 26.33], [-2.26, 10.78, 27.02], [2.22, 2.76, 7.4], [-0.0, 1.56, 6.54], [0.0, 0.08, 8.97], [2.22, 4.74, 9.13], [2.22, 3.19, 11.3], [-0.0, 1.71, 11.3], [0.0, 0.0, 13.52], [2.22, 4.68, 13.52], [2.22, 3.19, 15.74], [-0.0, 1.71, 15.74], [0.0, 0.0, 17.97], [2.22, 4.68, 17.97], [2.22, 3.19, 20.19], [-0.0, 1.71, 20.19], [-8.88, 6.39, 22.42], [2.22, 4.7, 22.37], [2.23, 3.25, 24.61], [0.0, 1.74, 24.64], [-0.05, 12.37, 26.42], [2.15, 4.43, 26.97], [2.22, 9.15, 7.4], [-0.0, 7.95, 6.54], [0.0, 6.47, 8.97], [2.22, 11.12, 9.13], [2.22, 9.58, 11.3], [-0.0, 8.1, 11.3], [0.0, 6.39, 13.52], [2.22, 11.07, 13.52], [2.22, 9.58, 15.74], [-0.0, 8.1, 15.74], [0.0, 6.39, 17.97], [2.22, 11.07, 17.97], [2.22, 9.58, 20.19], [-0.0, 8.1, 20.19], [-0.01, 6.4, 22.41], [2.23, 11.05, 22.43], [2.25, 9.65, 24.73], [0.02, 8.2, 24.59], [0.0, 6.02, 26.27], [2.23, 10.92, 27.08], [-2.23, 2.76, 7.4], [4.44, 7.95, 6.54], [4.45, 6.47, 8.97], [-2.22, 4.74, 9.13], [-2.22, 3.19, 11.3], [4.44, 8.1, 11.3], [4.44, 6.39, 13.52], [-2.22, 4.68, 13.52], [-2.22, 3.19, 15.74], [4.44, 8.1, 15.74], [4.44, 6.39, 17.97], [-2.22, 4.68, 17.97], [-2.22, 3.19, 20.19], [4.44, 8.1, 20.19], [4.44, 6.42, 22.44], [-2.22, 4.66, 22.42], [-2.21, 3.24, 24.72], [4.45, 8.13, 24.7], [4.42, 5.94, 26.42], [-2.22, 4.58, 27.02], [2.18, 10.74, 43.86], [2.68, 8.25, 42.9], [3.66, 9.67, 40.78], [1.19, 9.32, 40.8], [2.18, 10.74, 38.67], [2.68, 8.25, 37.79], [2.18, 10.74, 35.87], [2.68, 8.25, 35.0], [3.66, 9.67, 32.87], [1.2, 9.32, 32.88], [2.18, 10.73, 30.73], [2.68, 8.22, 29.79], [0.21, 7.9, 43.86], [0.7, 5.42, 42.9], [1.69, 6.84, 40.78], [-0.78, 6.48, 40.8], [0.21, 7.9, 38.67], [0.7, 5.41, 37.79], [0.21, 7.9, 35.87], [0.7, 5.41, 35.0], [1.68, 6.84, 32.87], [-0.79, 6.48, 32.88], [0.2, 7.9, 30.77], [0.67, 5.45, 29.83], [-1.77, 5.06, 43.86], [-1.28, 2.58, 42.9], [-0.29, 4.0, 40.78], [-2.76, 3.64, 40.8], [-1.77, 5.06, 38.67], [-1.27, 2.58, 37.79], [-1.77, 5.06, 35.87], [-1.28, 2.58, 35.0], [-0.29, 4.0, 32.86], [-2.76, 3.64, 32.89], [-1.78, 5.06, 30.75], [-1.26, 2.53, 29.81], [8.11, 6.48, 43.86], [-0.29, 10.38, 42.9], [0.7, 11.8, 40.78], [-1.77, 11.45, 40.8], [8.11, 6.48, 38.67], [-0.29, 10.38, 37.79], [8.11, 6.48, 35.87], [-0.29, 10.38, 35.0], [0.7, 11.8, 32.86], [-1.77, 11.45, 32.88], [8.11, 6.49, 30.78], [-0.27, 10.38, 29.83], [-2.76, 10.03, 43.86], [-2.26, 7.54, 42.9], [-1.27, 8.96, 40.78], [-3.74, 8.61, 40.8], [-2.76, 10.03, 38.67], [-2.26, 7.54, 37.79], [-2.76, 10.03, 35.87], [-2.26, 7.54, 35.0], [-1.28, 8.97, 32.87], [-3.74, 8.61, 32.88], [-2.75, 10.02, 30.74], [-2.27, 7.54, 29.78], [-4.73, 7.19, 43.86], [-4.24, 4.71, 42.9], [-3.25, 6.13, 40.78], [-5.72, 5.77, 40.8], [-4.73, 7.19, 38.67], [-4.24, 4.7, 37.79], [-4.73, 7.19, 35.87], [-4.24, 4.7, 35.0], [-3.25, 6.13, 32.87], [-5.73, 5.77, 32.88], [-4.73, 7.19, 30.77], [-4.25, 4.71, 29.84], [5.14, 8.61, 43.86], [5.64, 6.13, 42.9], [6.63, 7.54, 40.78], [4.16, 7.19, 40.8], [5.15, 8.61, 38.67], [5.64, 6.12, 37.79], [5.14, 8.61, 35.87], [5.64, 6.12, 35.0], [6.62, 7.55, 32.87], [4.15, 7.19, 32.89], [5.14, 8.61, 30.77], [5.6, 6.17, 29.81], [3.17, 5.77, 43.86], [3.66, 3.29, 42.9], [4.65, 4.71, 40.78], [2.18, 4.35, 40.8], [3.17, 5.77, 38.67], [3.66, 3.28, 37.79], [3.17, 5.77, 35.87], [3.66, 3.28, 35.0], [4.65, 4.71, 32.86], [2.18, 4.35, 32.88], [3.16, 5.77, 30.77], [3.69, 3.26, 29.82], [1.19, 2.93, 43.86], [-7.2, 6.83, 42.9], [-6.21, 8.25, 40.78], [0.21, 1.51, 40.8], [1.19, 2.93, 38.67], [-7.2, 6.83, 37.79], [1.19, 2.93, 35.87], [-7.2, 6.83, 35.0], [-6.21, 8.26, 32.87], [0.21, 1.51, 32.89], [1.19, 2.93, 30.76], [-7.22, 6.86, 29.78]], "relaxed_positions_A": [[-2.23, 9.15, 7.4], [-4.45, 7.95, 6.54], [-4.44, 6.47, 8.97], [-2.22, 11.12, 9.13], [-2.22, 9.58, 11.3], [-4.44, 8.1, 11.3], [-4.44, 6.39, 13.52], [-2.22, 11.07, 13.52], [-2.22, 9.58, 15.74], [-4.44, 8.1, 15.74], [-4.44, 6.39, 17.97], [-2.22, 11.07, 17.97], [-2.22, 9.58, 20.19], [-4.44, 8.1, 20.19], [-4.43, 6.37, 22.39], [-2.23, 11.09, 22.38], [-2.22, 9.64, 24.61], [-4.44, 8.16, 24.58], [-4.46, 6.06, 26.37], [-2.27, 10.77, 27.0], [2.22, 2.76, 7.4], [-0.0, 1.56, 6.54], [0.0, 0.08, 8.97], [2.22, 4.74, 9.13], [2.22, 3.19, 11.3], [0.0, 1.71, 11.3], [0.0, 0.0, 13.52], [2.22, 4.68, 13.52], [2.22, 3.19, 15.74], [0.0, 1.71, 15.74], [0.0, 0.0, 17.97], [2.22, 4.68, 17.97], [2.22, 3.19, 20.19], [0.0, 1.71, 20.19], [-8.88, 6.39, 22.42], [2.22, 4.7, 22.36], [2.23, 3.24, 24.57], [0.0, 1.73, 24.65], [-0.05, 12.39, 26.46], [2.14, 4.39, 26.94], [2.22, 9.15, 7.4], [-0.0, 7.95, 6.54], [0.0, 6.47, 8.97], [2.22, 11.12, 9.13], [2.22, 9.58, 11.3], [0.0, 8.1, 11.3], [0.0, 6.39, 13.52], [2.22, 11.07, 13.52], [2.22, 9.58, 15.74], [0.0, 8.1, 15.74], [0.0, 6.39, 17.97], [2.22, 11.07, 17.97], [2.22, 9.58, 20.19], [0.0, 8.1, 20.19], [-0.01, 6.4, 22.41], [2.23, 11.06, 22.42], [2.25, 9.65, 24.71], [0.02, 8.19, 24.6], [0.01, 6.02, 26.3], [2.22, 10.91, 27.06], [-2.23, 2.76, 7.4], [4.44, 7.95, 6.54], [4.45, 6.47, 8.97], [-2.22, 4.74, 9.13], [-2.22, 3.19, 11.3], [4.44, 8.1, 11.3], [4.44, 6.39, 13.52], [-2.22, 4.68, 13.52], [-2.22, 3.19, 15.74], [4.44, 8.1, 15.74], [4.44, 6.39, 17.97], [-2.22, 4.68, 17.97], [-2.22, 3.19, 20.19], [4.44, 8.1, 20.19], [4.44, 6.42, 22.44], [-2.22, 4.66, 22.42], [-2.21, 3.24, 24.69], [4.45, 8.12, 24.7], [4.4, 5.94, 26.44], [-2.22, 4.57, 27.0], [2.18, 10.74, 43.9], [2.67, 8.26, 42.94], [3.66, 9.68, 40.82], [1.19, 9.32, 40.84], [2.18, 10.74, 38.7], [2.67, 8.26, 37.83], [2.18, 10.74, 35.91], [2.67, 8.26, 35.03], [3.66, 9.68, 32.88], [1.19, 9.32, 32.9], [2.18, 10.74, 30.75], [2.68, 8.22, 29.78], [0.2, 7.9, 43.9], [0.7, 5.42, 42.94], [1.68, 6.84, 40.82], [-0.79, 6.48, 40.84], [0.2, 7.9, 38.7], [0.7, 5.42, 37.83], [0.2, 7.9, 35.91], [0.7, 5.42, 35.03], [1.68, 6.84, 32.89], [-0.79, 6.48, 32.9], [0.2, 7.91, 30.78], [0.67, 5.45, 29.83], [-1.77, 5.06, 43.9], [-1.28, 2.58, 42.94], [-0.29, 4.0, 40.82], [-2.76, 3.64, 40.84], [-1.77, 5.06, 38.7], [-1.28, 2.58, 37.83], [-1.77, 5.06, 35.91], [-1.28, 2.58, 35.03], [-0.29, 4.0, 32.88], [-2.76, 3.64, 32.9], [-1.78, 5.06, 30.76], [-1.26, 2.53, 29.8], [8.1, 6.48, 43.9], [-0.29, 10.39, 42.94], [0.7, 11.81, 40.82], [-1.77, 11.45, 40.84], [8.1, 6.48, 38.7], [-0.29, 10.39, 37.83], [8.1, 6.48, 35.91], [-0.29, 10.39, 35.03], [0.7, 11.8, 32.88], [-1.78, 11.45, 32.9], [8.11, 6.49, 30.79], [-0.27, 10.38, 29.83], [-2.76, 10.03, 43.9], [-2.27, 7.55, 42.94], [-1.28, 8.97, 40.82], [-3.75, 8.61, 40.84], [-2.76, 10.03, 38.7], [-2.27, 7.55, 37.83], [-2.76, 10.03, 35.91], [-2.27, 7.55, 35.03], [-1.28, 8.97, 32.88], [-3.74, 8.61, 32.9], [-2.76, 10.03, 30.75], [-2.27, 7.54, 29.77], [-4.74, 7.19, 43.9], [-4.24, 4.71, 42.94], [-3.25, 6.13, 40.82], [-5.72, 5.77, 40.84], [-4.74, 7.19, 38.7], [-4.24, 4.71, 37.83], [-4.74, 7.19, 35.91], [-4.24, 4.71, 35.03], [-3.25, 6.13, 32.88], [-5.73, 5.77, 32.9], [-4.73, 7.2, 30.78], [-4.25, 4.72, 29.83], [5.14, 8.61, 43.9], [5.63, 6.13, 42.94], [6.62, 7.55, 40.82], [4.15, 7.19, 40.84], [5.14, 8.61, 38.7], [5.64, 6.13, 37.83], [5.14, 8.61, 35.91], [5.63, 6.13, 35.03], [6.62, 7.55, 32.89], [4.15, 7.19, 32.91], [5.14, 8.62, 30.78], [5.59, 6.17, 29.8], [3.16, 5.77, 43.9], [3.66, 3.29, 42.94], [4.65, 4.71, 40.82], [2.18, 4.35, 40.84], [3.17, 5.77, 38.7], [3.66, 3.29, 37.83], [3.17, 5.77, 35.91], [3.66, 3.29, 35.03], [4.65, 4.71, 32.88], [2.18, 4.35, 32.9], [3.16, 5.78, 30.78], [3.69, 3.27, 29.82], [1.19, 2.93, 43.9], [-7.21, 6.84, 42.94], [-6.22, 8.26, 40.82], [0.2, 1.52, 40.84], [1.19, 2.93, 38.7], [-7.2, 6.84, 37.83], [1.19, 2.93, 35.91], [-7.21, 6.84, 35.03], [-6.22, 8.26, 32.88], [0.21, 1.51, 32.9], [1.19, 2.93, 30.77], [-7.22, 6.87, 29.78]], "largest_force_eV_per_A": 0.018}, "notes_on_the_results": {"warnings": ["r²SCAN inverts InGaSb₂'s bands, at least with spin–orbit coupling, so its shifts are those of its p and s levels at Γ, which were told apart once beforehand. Its edges are less sure for that.", "The Fermi level has reached r²SCAN's own conduction band, whose carriers hold it back, so the barriers are less sure. The edges are read just behind the relaxed atoms.", "A negative barrier's size isn't reliable, since the edges were corrected after the charge had settled, and the k-mesh misses the band's extremum. It means that there is little or no barrier, and that the other is about the gap.", "HfSiS has few states at its Fermi level, which its faces, strain or doping can therefore move, and it's calculated without spin–orbit coupling."]}, "run_times": ["structure search with the learned potential PET-MAD and D3 (188 atoms): 273 s on 16 vCPUs (AMD EPYC).", "r²SCAN+rVV10 potentials and edges of a bulk crystal in our DFT code (4 atoms): 4 s on 16 vCPUs (AMD EPYC).", "HSE06 band edges of a bulk crystal in our DFT code (4 atoms): 6 s on 16 vCPUs (AMD EPYC).", "r²SCAN+rVV10 relaxation of a slab in our DFT code, 5 runs (80 to 188 atoms): 83 to 1,004 s each on 16 vCPUs (Intel Xeon).", "r²SCAN+rVV10 single point of a slab in our DFT code, 2 runs (188 atoms): 402 to 760 s each on 60 vCPUs (AMD EPYC, Intel Xeon).", "r²SCAN+rVV10 single point of a slab in our DFT code, 3 runs (80 to 108 atoms): 171 to 242 s each on 16 vCPUs (Intel Xeon)."]}